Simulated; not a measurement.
{"subject": "Diffusion of Mg along the Σ5 (210)[001] symmetric tilt boundary of Al (fcc)", "series": ["Solutes and the host's own atoms diffusing along the Σ5 (210)[001] symmetric tilt boundary of Al (fcc), in which the moving element changes", "Diffusion of Mg along grain boundaries of Al (fcc), in which the boundary changes", "Diffusion of Mg along the Σ5 (210)[001] symmetric tilt boundary of metals, in which the host changes"], "method": "Plane-wave PAW r²SCAN, at a cutoff of 300 eV, with no spin–orbit coupling, zero-point energy, tunnelling or entropy. The periodic cell has 160 sites and one defect, 8.9 Å from its images. Its size is fixed, as are the atoms at its second boundary, 14.8 Å away. The perfect crystal's cell has 108 sites, and meshes that are about as dense. A learned potential proposed the defect's forms and the hops between them, some of several atoms at once, within about 4.5 Å of the boundary. An optimiser of ours then relaxed on r²SCAN's forces the forms that might be lowest, and the forms and saddles of the lowest routes, aiming at 0.03 eV/Å, on 4 k-points and with a Gaussian smearing of 0.25 eV. Those runs had no spin. It passed by those of the host's hops that the potential, corrected by the case's DFT results, put about 0.3 eV or more under their route's top. Hops in which atoms pass from site to site in a ring round the cell were left out. Each relaxed hop was traced from end to end, in steps that move no atom by more than about 1 Å, so a short one may have no points but its ends and its top. No frequencies were calculated. Each energy is a single point on 21 k-points, with a search for lower electronic states, extrapolated from a smearing of 0.15 eV. There the program solves a few k-points and interpolates to the rest, and the search's trials take a coarser mesh. The other methods are such single points on r²SCAN's deciding structures, on 21 k-points, scaled to their own volume of Al: PBEsol (300 eV, lengths × 1.0048) and RPBE (300 eV, lengths × 1.0177). Lengths, charges and moments are r²SCAN's. A route is a chain of hops that carries Mg on without end, at least partly along the named direction, and its migration barrier is its highest point over that defect's lowest form. A guest and its vacancy or extra atom travel together, within about half the cell's width, so routes on which they part are left out. Each activation energy counts from the lowest state in its own cell, so where the boundary binds the mover it can have a higher one than the crystal and still carry more. An activation energy adds the cost of forming that defect from the lowest state of Mg in the same cell, with the host's atoms taken from or given to the perfect crystal.", "known_errors": "In random cases without a gap, a second search, twice as hard and on another potential, changed the easiest direction's value by 0.03 eV on average (2% of the mean value), and by over 0.1 eV in 4 of 32, and the other direction's by 0.02 eV on average (1% of the mean value), and by over 0.1 eV in 3 of 32. In tests, mostly of metals' grain boundaries, a new search in a cell of about twice the area changed the easiest direction's value by 0.15 eV on average (8% of the mean value), and by over 0.1 eV in 7 of 12, and the other direction's by 0.13 eV on average (6% of the mean value), and by over 0.1 eV in 3 of 11. One ordered boundary or interface at 0 K isn't a real one, which is more disordered and has many routes.", "lab_check": "This sort missed its lab check, of activation energies in metals. Differences between guests in one metal were off by 0.41 eV, or 148% of their measured size. Differences between metals' self-diffusion were off by 0.50 eV, or 54% of their measured size. Most guests' measurements are of the triple product, which includes segregation, and were compared with the route's top over the guest in the perfect crystal. The median of three of our higher-energy boundaries stood for a polycrystal. Each was taken in its easiest direction, though a real polycrystal needs the harder ones too.", "clean_boundary": {"method": "r²SCAN", "crystal": "fcc", "sigma": 5, "disorientation_deg": 36.87, "energy_J_m2": 0.65, "excess_volume_A": 0.49, "work_of_separation_J_m2": 1.67, "roomiest_hole_radius_A": 2.34, "roomiest_hole_radius_in_the_bulk_A": 2.0, "repeat_in_coincidence_cells": 1, "found_by": "A search of 1,592 trials on interatomic potentials, ranked by the learned PET-MAD, varied the grains' slide, the boundary's number of atoms and its repeat, at the crystal's composition. r²SCAN relaxed the lowest candidates, and this is the lowest of those that ended soundly, or the simplest that ties with it."}, "in_the_perfect_crystal": [{"defect": "Mg on a site", "searched": {"PET-MAD": {"starts": 5, "forms": 1}, "r²SCAN": {"forms": 1}}, "forms": [{"form": "A", "Mg": {"neighbours_A": {"Al": [2.85, 2.85, 2.85, 2.85, 2.85, 2.86, 2.86, 2.86, 2.86, 2.86, 2.86, 2.86]}, "next_atom_beyond_those_A": 3.99, "Voronoi_volume_A3": 16.5, "from_the_nearest_Al_site_A": 0.0}, "over_the_lowest_form_eV": {"r²SCAN": 0.0}}], "lowest_form_over_the_lowest_state_of_Mg_here_eV": {"r²SCAN": 0.0, "PBEsol": 0.0, "RPBE": 0.0}}, {"defect": "Mg in place of Al, with one Al vacancy", "searched": {"PET-MAD": {"starts": 20, "forms": 7, "paths": 21}, "r²SCAN": {"forms": 7, "paths": 2, "further_tops_looked_at": 7}}, "forms": [{"form": "A", "Mg": {"neighbours_A": {"Al": [2.85, 2.85, 2.85, 2.85, 2.86, 2.86, 2.86, 2.86, 2.86, 2.86, 2.87, 2.89]}, "next_atom_beyond_those_A": 3.98, "Voronoi_volume_A3": 16.5, "from_the_nearest_Al_site_A": 0.02}, "emptiest_Al_site_before_it_was_emptied": {"neighbours_A": {"Al": [2.82, 2.82, 2.82, 2.82, 2.82, 2.82, 2.82, 2.82, 2.82, 2.82, 2.82, 2.82]}, "next_atom_beyond_those_A": 3.99, "Voronoi_volume_A3": 15.9}, "nearest_atom_to_that_site_now_A": 2.74, "Mg_to_that_A": 5.63, "over_the_lowest_form_eV": {"r²SCAN": 0.0}}, {"form": "B", "Mg": {"neighbours_A": {"Al": [2.85, 2.85, 2.85, 2.85, 2.85, 2.86, 2.86, 2.86, 2.86, 2.86, 2.86, 2.86]}, "next_atom_beyond_those_A": 3.98, "Voronoi_volume_A3": 16.5, "from_the_nearest_Al_site_A": 0.01}, "emptiest_Al_site_before_it_was_emptied": {"neighbours_A": {"Al": [2.82, 2.82, 2.82, 2.82, 2.82, 2.82, 2.82, 2.82, 2.82, 2.82, 2.82, 2.82]}, "next_atom_beyond_those_A": 3.99, "Voronoi_volume_A3": 15.9}, "nearest_atom_to_that_site_now_A": 2.78, "Mg_to_that_A": 3.99, "over_the_lowest_form_eV": {"r²SCAN": 0.01}}, {"form": "C", "Mg": {"neighbours_A": {"Al": [2.81, 2.81, 2.82, 2.82, 2.84, 2.85, 2.9, 2.9, 2.9, 2.91, 2.94]}, "next_atom_beyond_those_A": 3.84, "Voronoi_volume_A3": 18.0, "from_the_nearest_Al_site_A": 0.12}, "emptiest_Al_site_before_it_was_emptied": {"neighbours_A": {"Al": [2.82, 2.82, 2.82, 2.82, 2.82, 2.82, 2.82, 2.82, 2.82, 2.82, 2.82, 2.82]}, "next_atom_beyond_those_A": 3.99, "Voronoi_volume_A3": 15.9}, "nearest_atom_to_that_site_now_A": 2.7, "Mg_to_that_A": 2.7, "over_the_lowest_form_eV": {"r²SCAN": 0.02}}, {"form": "D", "Mg": {"neighbours_A": {"Al": [2.85, 2.85, 2.85, 2.86, 2.86, 2.86, 2.86, 2.86, 2.86, 2.86, 2.86, 2.86]}, "next_atom_beyond_those_A": 3.99, "Voronoi_volume_A3": 16.5, "from_the_nearest_Al_site_A": 0.0}, "emptiest_Al_site_before_it_was_emptied": {"neighbours_A": {"Al": [2.82, 2.82, 2.82, 2.82, 2.82, 2.82, 2.82, 2.82, 2.82, 2.82, 2.82, 2.82]}, "next_atom_beyond_those_A": 3.99, "Voronoi_volume_A3": 15.9}, "nearest_atom_to_that_site_now_A": 2.78, "Mg_to_that_A": 6.31, "over_the_lowest_form_eV": {"r²SCAN": 0.04}}], "lowest_form_over_the_lowest_state_of_Mg_here_eV": {"r²SCAN": 0.72, "PBEsol": 0.75, "RPBE": 0.63}, "main_hops": [{"hop": 1, "between_forms": ["C", "C"], "atoms_that_move_A": [["Mg", 2.58]], "Mg_at_the_top": {"neighbours_A": {"Al": [2.65, 2.66, 2.66, 2.66, 3.09, 3.09, 3.09, 3.09]}, "next_atom_beyond_those_A": 3.68, "Voronoi_volume_A3": 20.6}, "top_over_its_two_ends_eV": {"r²SCAN": [0.61, 0.61]}, "top_over_the_lowest_form_eV": {"r²SCAN": 0.63}}, {"hop": 2, "between_forms": ["C", "B"], "atoms_that_move_A": [["Al", 2.71]], "Al_at_the_top": {"neighbours_A": {"Al": [2.58, 2.58, 2.6, 2.6, 3.02, 3.05, 3.1], "Mg": [3.04]}, "next_atom_beyond_those_A": 3.67, "Voronoi_volume_A3": 20.0}, "top_over_its_two_ends_eV": {"r²SCAN": [0.7, 0.71]}, "top_over_the_lowest_form_eV": {"r²SCAN": 0.72}}], "lowest_route_in_any_direction": {"hops_in_a_repeat": 7, "repeat_A": 2.83, "highest_hop": 2, "migration_barrier_eV": {"r²SCAN": 0.72, "PBEsol": 0.58, "RPBE": 0.55}}}, {"defect": "Mg as an interstitial, or on a site beside an interstitial Al atom", "not_calculated": "The learned potential put this defect's forms, and any routes that it found, over 1 eV above another's."}], "at_the_boundary": [{"defect": "Mg on a site", "searched": {"PET-MAD": {"starts": 21, "forms": 5}, "r²SCAN": {"forms": 2}}, "forms": [{"form": "A", "Mg": {"height_A": 0.01, "neighbours_A": {"Al": [3.0, 3.0, 3.0, 3.0, 3.0, 3.0, 3.0, 3.0, 3.01, 3.01, 3.04, 3.05]}, "next_atom_beyond_those_A": 3.97, "Voronoi_volume_A3": 20.0, "from_the_nearest_Al_site_A": 0.04}, "over_the_lowest_form_eV": {"r²SCAN": 0.0}}], "lowest_form_over_the_lowest_state_of_Mg_here_eV": {"r²SCAN": 0.0, "PBEsol": 0.0, "RPBE": 0.0}}, {"defect": "Mg in place of Al, with one Al vacancy", "searched": {"PET-MAD": {"starts": 115, "forms": 88, "paths": 228}, "r²SCAN": {"forms": 10, "paths": 10, "further_tops_looked_at": 3}}, "forms": [{"form": "A", "Mg": {"height_A": 0.02, "neighbours_A": {"Al": [2.91, 2.94, 2.95, 3.15, 3.16, 3.19, 3.19, 3.19, 3.21, 3.47, 3.47, 3.48, 3.49]}, "next_atom_beyond_those_A": 3.78, "Voronoi_volume_A3": 22.7, "from_the_nearest_Al_site_A": 1.25}, "emptiest_Al_site_before_it_was_emptied": {"height_A": 1.27, "neighbours_A": {"Al": [2.54, 2.73, 2.73, 2.73, 2.76, 2.78, 2.78, 2.94, 2.99, 2.99]}, "next_atom_beyond_those_A": 3.86, "Voronoi_volume_A3": 16.9}, "nearest_atom_to_that_site_now_A": 1.29, "Mg_to_that_A": 1.29, "over_the_lowest_form_eV": {"r²SCAN": 0.0}}, {"form": "B", "Mg": {"height_A": 1.38, "neighbours_A": {"Al": [2.84, 2.86, 2.87, 2.96, 2.97, 3.02, 3.06, 3.14, 3.28, 3.34, 3.36, 3.45, 3.46, 3.62, 3.65]}, "next_atom_beyond_those_A": 4.15, "Voronoi_volume_A3": 20.8, "from_the_nearest_Al_site_A": 0.73}, "emptiest_Al_site_before_it_was_emptied": {"height_A": 1.27, "neighbours_A": {"Al": [2.54, 2.73, 2.73, 2.73, 2.76, 2.78, 2.78, 2.94, 2.99, 2.99]}, "next_atom_beyond_those_A": 3.86, "Voronoi_volume_A3": 16.9}, "nearest_atom_to_that_site_now_A": 2.12, "Mg_to_that_A": 2.26, "over_the_lowest_form_eV": {"r²SCAN": 0.24}}, {"form": "C", "Mg": {"height_A": 1.6, "neighbours_A": {"Al": [2.87, 2.87, 2.88, 2.89, 2.9, 2.9, 3.06, 3.11, 3.11, 3.12, 3.45, 3.51]}, "next_atom_beyond_those_A": 3.92, "Voronoi_volume_A3": 20.3, "from_the_nearest_Al_site_A": 0.38}, "emptiest_Al_site_before_it_was_emptied": {"height_A": 1.27, "neighbours_A": {"Al": [2.54, 2.73, 2.73, 2.73, 2.76, 2.78, 2.78, 2.94, 2.99, 2.99]}, "next_atom_beyond_those_A": 3.86, "Voronoi_volume_A3": 16.9}, "nearest_atom_to_that_site_now_A": 2.05, "Mg_to_that_A": 2.59, "over_the_lowest_form_eV": {"r²SCAN": 0.35}}, {"form": "D", "Mg": {"height_A": 1.21, "neighbours_A": {"Al": [2.59, 2.78, 2.79, 2.79, 2.82, 2.85, 2.87, 2.92, 2.99, 3.02]}, "next_atom_beyond_those_A": 3.89, "Voronoi_volume_A3": 17.9, "from_the_nearest_Al_site_A": 0.08}, "emptiest_Al_site_before_it_was_emptied": {"height_A": 1.27, "neighbours_A": {"Al": [2.54, 2.73, 2.73, 2.73, 2.76, 2.78, 2.78, 2.94, 2.99, 2.99]}, "next_atom_beyond_those_A": 3.86, "Voronoi_volume_A3": 16.9}, "nearest_atom_to_that_site_now_A": 2.15, "Mg_to_that_A": 4.86, "over_the_lowest_form_eV": {"r²SCAN": 0.76}}], "lowest_form_over_the_lowest_state_of_Mg_here_eV": {"r²SCAN": 0.24, "PBEsol": 0.16, "RPBE": 0.16}, "main_hops": [{"hop": 1, "between_forms": ["one that isn't listed", "A"], "atoms_that_move_A": [["Al", 2.7], ["Al", 2.62], ["Mg", 1.23]], "Mg_at_the_top": {"height_A": 1.14, "neighbours_A": {"Al": [2.6, 2.79, 2.8, 2.82, 2.83, 2.85, 2.88, 2.92, 2.98, 3.09]}, "next_atom_beyond_those_A": 3.86, "Voronoi_volume_A3": 18.2}, "top_over_the_lowest_form_eV": {"r²SCAN": 0.83}}, {"hop": 2, "between_forms": ["D", "one that isn't listed"], "atoms_that_move_A": [["Al", 1.72]], "Al_at_the_top": {"height_A": 0.01, "neighbours_A": {"Al": [2.79, 2.82, 2.84, 3.09, 3.1, 3.1, 3.12, 3.16, 3.22, 3.5]}, "next_atom_beyond_those_A": 3.53, "Voronoi_volume_A3": 21.5}, "top_over_the_lowest_form_eV": {"r²SCAN": 0.89}}, {"hop": 3, "between_forms": ["B", "D"], "atoms_that_move_A": [["Al", 2.5], ["Mg", 2.25]], "Mg_at_the_top": {"height_A": 1.26, "neighbours_A": {"Al": [2.67, 2.73, 2.75, 2.81, 2.95, 2.96, 2.98, 3.12, 3.26, 3.27]}, "next_atom_beyond_those_A": 3.5, "Voronoi_volume_A3": 19.5}, "top_over_its_two_ends_eV": {"r²SCAN": [0.68, 0.16]}, "top_over_the_lowest_form_eV": {"r²SCAN": 0.92}}, {"hop": 4, "between_forms": ["one that isn't listed", "A"], "atoms_that_move_A": [["Al", 2.67], ["Al", 2.66], ["Mg", 1.23]], "Mg_at_the_top": {"height_A": 1.09, "neighbours_A": {"Al": [2.63, 2.78, 2.81, 2.82, 2.87, 2.91, 2.96, 2.97, 2.97, 3.0]}, "next_atom_beyond_those_A": 3.74, "Voronoi_volume_A3": 18.5}, "top_over_the_lowest_form_eV": {"r²SCAN": 0.96}}, {"hop": 5, "between_forms": ["C", "D"], "atoms_that_move_A": [["Al", 2.8], ["Mg", 2.65]], "Mg_at_the_top": {"height_A": 1.37, "neighbours_A": {"Al": [2.68, 2.71, 2.76, 2.79, 2.83, 2.94, 3.03, 3.32]}, "next_atom_beyond_those_A": 3.43, "Voronoi_volume_A3": 19.9}, "top_over_its_two_ends_eV": {"r²SCAN": [0.66, 0.24]}, "top_over_the_lowest_form_eV": {"r²SCAN": 1.01}}], "lowest_route_along_[001]": {"hops_in_a_repeat": 10, "repeat_A": {"[001]": 4.0, "[1-20]": 0.0}, "highest_hop": 3, "migration_barrier_eV": {"r²SCAN": 0.92, "PBEsol": 0.86, "RPBE": 0.8}}, "lowest_route_along_[1-20]": {"hops_in_a_repeat": 11, "repeat_A": {"[001]": 2.0, "[1-20]": 4.47}, "highest_hop": 5, "migration_barrier_eV": {"r²SCAN": 1.01, "PBEsol": 0.92, "RPBE": 0.87}}}, {"defect": "Mg as an interstitial, or on a site beside an interstitial Al atom", "searched": {"PET-MAD": {"starts": 117, "forms": 53, "paths": 851}, "r²SCAN": {"forms": 11, "paths": 9, "further_tops_looked_at": 3}}, "forms": [{"form": "A", "Mg": {"height_A": 0.01, "neighbours_A": {"Al": [2.93, 2.99, 2.99, 3.0, 3.01, 3.01, 3.02, 3.05, 3.07, 3.08, 3.08, 3.15, 3.15]}, "next_atom_beyond_those_A": 3.92, "Voronoi_volume_A3": 20.1, "from_the_nearest_Al_site_A": 0.06}, "Al_atom_farthest_off_a_site": {"height_A": 0.01, "neighbours_A": {"Al": [2.55, 2.56, 2.62, 2.62, 2.64, 2.64, 2.66, 2.88, 3.22, 3.26], "Mg": [2.93]}, "next_atom_beyond_those_A": 4.03, "Voronoi_volume_A3": 14.9, "from_the_nearest_Al_site_A": 2.3}, "Mg_to_that_A": 2.93, "host_atoms_well_off_their_sites": 1, "over_the_lowest_form_eV": {"r²SCAN": 0.0}}, {"form": "B", "Mg": {"height_A": 0.01, "neighbours_A": {"Al": [2.95, 2.95, 2.97, 2.98, 2.99, 2.99, 3.0, 3.01, 3.02, 3.03, 3.1, 3.12]}, "next_atom_beyond_those_A": 3.88, "Voronoi_volume_A3": 20.0, "from_the_nearest_Al_site_A": 0.04}, "Al_atom_farthest_off_a_site": {"height_A": 0.01, "neighbours_A": {"Al": [2.54, 2.54, 2.61, 2.61, 2.61, 2.62, 2.71, 2.83, 2.86]}, "next_atom_beyond_those_A": 3.29, "Voronoi_volume_A3": 14.7, "from_the_nearest_Al_site_A": 2.26}, "Mg_to_that_A": 4.78, "host_atoms_well_off_their_sites": 1, "over_the_lowest_form_eV": {"r²SCAN": 0.08}}, {"form": "C", "Mg": {"height_A": 0.0, "neighbours_A": {"Al": [2.8, 2.91, 2.92, 2.99, 2.99, 2.99, 2.99, 3.1, 3.11, 3.13, 3.13, 3.14, 3.15]}, "next_atom_beyond_those_A": 3.97, "Voronoi_volume_A3": 19.5, "from_the_nearest_Al_site_A": 0.14}, "Al_atom_farthest_off_a_site": {"height_A": 0.0, "neighbours_A": {"Al": [2.51, 2.51, 2.65, 2.65, 2.65, 2.66, 2.79, 2.8], "Mg": [2.8]}, "next_atom_beyond_those_A": 3.41, "Voronoi_volume_A3": 15.0, "from_the_nearest_Al_site_A": 2.18}, "Mg_to_that_A": 2.8, "host_atoms_well_off_their_sites": 1, "over_the_lowest_form_eV": {"r²SCAN": 0.12}}, {"form": "D", "Mg": {"height_A": 1.25, "neighbours_A": {"Al": [2.68, 2.69, 2.73, 2.76, 2.81, 2.82, 2.9, 2.93, 3.03, 3.05, 3.22]}, "next_atom_beyond_those_A": 3.73, "Voronoi_volume_A3": 17.5, "from_the_nearest_Al_site_A": 0.22}, "Al_atom_farthest_off_a_site": {"height_A": 0.03, "neighbours_A": {"Al": [2.53, 2.54, 2.61, 2.63, 2.64, 2.72, 2.84, 2.88], "Mg": [2.69]}, "next_atom_beyond_those_A": 3.32, "Voronoi_volume_A3": 15.0, "from_the_nearest_Al_site_A": 2.22}, "Mg_to_that_A": 2.69, "host_atoms_well_off_their_sites": 1, "over_the_lowest_form_eV": {"r²SCAN": 0.58}}, {"form": "E", "Mg": {"height_A": 0.01, "neighbours_A": {"Al": [2.61, 2.61, 2.67, 2.68, 2.68, 2.68, 2.78, 2.92, 2.93, 3.2, 3.23]}, "next_atom_beyond_those_A": 3.91, "Voronoi_volume_A3": 15.7, "from_the_nearest_Al_site_A": 2.28}, "over_the_lowest_form_eV": {"r²SCAN": 0.94}}], "lowest_form_over_the_lowest_state_of_Mg_here_eV": {"r²SCAN": 0.25, "PBEsol": 0.16, "RPBE": 0.16}, "main_hops": [{"hop": 1, "between_forms": ["E", "D"], "atoms_that_move_A": [["Al", 2.39], ["Mg", 2.28]], "Mg_at_the_top": {"height_A": 0.28, "neighbours_A": {"Al": [2.6, 2.66, 2.73, 2.74, 2.75, 2.79, 2.85, 2.91, 2.93, 3.16]}, "next_atom_beyond_those_A": 3.65, "Voronoi_volume_A3": 16.8}, "top_over_its_two_ends_eV": {"r²SCAN": [0.19, 0.55]}, "top_over_the_lowest_form_eV": {"r²SCAN": 1.13}}, {"hop": 2, "between_forms": ["D", "D"], "atoms_that_move_A": [["Al", 2.81], ["Al", 2.81]], "Al_at_the_top": {"height_A": 0.02, "neighbours_A": {"Al": [2.53, 2.54, 2.57, 2.69, 2.69, 2.82, 2.93], "Mg": [2.92]}, "next_atom_beyond_those_A": 3.41, "Voronoi_volume_A3": 17.4}, "top_over_its_two_ends_eV": {"r²SCAN": [0.56, 0.56]}, "top_over_the_lowest_form_eV": {"r²SCAN": 1.13}}, {"hop": 3, "between_forms": ["E", "C"], "atoms_that_move_A": [["Mg", 2.75], ["Al", 2.66]], "Mg_at_the_top": {"height_A": 0.0, "neighbours_A": {"Al": [2.56, 2.56, 2.76, 2.76, 2.84, 2.88, 3.1, 3.11, 3.13, 3.16]}, "next_atom_beyond_those_A": 3.46, "Voronoi_volume_A3": 18.2}, "top_over_its_two_ends_eV": {"r²SCAN": [0.44, 1.26]}, "top_over_the_lowest_form_eV": {"r²SCAN": 1.38}}], "lowest_route_along_[001]": {"hops_in_a_repeat": 3, "repeat_A": {"[001]": 3.99, "[1-20]": 0.0}, "highest_hop": 2, "migration_barrier_eV": {"r²SCAN": 1.13, "PBEsol": 1.07, "RPBE": 0.98}}, "lowest_route_along_[1-20]": {"hops_in_a_repeat": 7, "repeat_A": {"[001]": 5.99, "[1-20]": 4.47}, "highest_hop": 3, "migration_barrier_eV": {"r²SCAN": 1.38, "PBEsol": 1.2, "RPBE": 1.17}}}], "result": {"in the perfect crystal": {"carried_in_r²SCAN_by": "Mg in place of Al, with one Al vacancy", "activation_energy_eV": {"r²SCAN": 1.44, "PBEsol": 1.33, "RPBE": 1.18}}, "along [001]": {"carried_in_r²SCAN_by": "Mg in place of Al, with one Al vacancy", "activation_energy_eV": {"r²SCAN": 1.16, "PBEsol": 1.02, "RPBE": 0.96}}, "along [1-20]": {"carried_in_r²SCAN_by": "Mg in place of Al, with one Al vacancy", "activation_energy_eV": {"r²SCAN": 1.25, "PBEsol": 1.08, "RPBE": 1.04}}, "segregation_energy_eV_negative_if_bound": {"r²SCAN": -0.42, "PBEsol": -0.34, "RPBE": -0.35}, "easiest_top_over_the_lowest_state_in_the_perfect_crystal_eV": {"r²SCAN": 0.75, "PBEsol": 0.68, "RPBE": 0.62}, "easiest_direction_less_the_perfect_crystal_eV": {"r²SCAN": -0.28, "PBEsol": -0.31, "RPBE": -0.22}, "agreement": "The methods agree on the sign. In r²SCAN, PBEsol and RPBE the activation energy is lower along the boundary. They span 0.09 eV, or 29% of the largest.", "with_the_segregation_energy_counted": {"about": "That difference plus the segregation energy is the change in the activation energy of the flux of Mg, while it's dilute and in equilibrium with the perfect crystal. A strongly bound one soon fills its sites, and then gains less.", "easiest_direction_less_the_perfect_crystal_eV": {"r²SCAN": -0.7, "PBEsol": -0.65, "RPBE": -0.56}, "agreement": "The methods agree on the sign. In r²SCAN, PBEsol and RPBE that flux has a lower activation energy along the boundary. They span 0.14 eV, or 20% of the largest."}, "log10_rates": {"about": "The common logarithm of (kT/h) exp(−E/kT), per second, with that activation energy as E. The prefactor is assumed, and entropies and correlation are left out, so it may be off by a few powers of ten.", "at_100_C": {"easiest direction": {"r²SCAN": -2.8, "PBEsol": -0.9, "RPBE": -0.1, "spread": 2.7}, "perfect crystal": {"r²SCAN": -6.6, "PBEsol": -5.1, "RPBE": -3.0, "spread": 3.6}}, "at_400_C": {"easiest direction": {"r²SCAN": 4.5, "PBEsol": 5.5, "RPBE": 6.0, "spread": 1.5}, "perfect crystal": {"r²SCAN": 2.4, "PBEsol": 3.2, "RPBE": 4.3, "spread": 1.9}}}}, "structures": {"of": "Mg in place of Al, with one Al vacancy, at the boundary, relaxed in r²SCAN", "cell_A": [[9.9866, 4.4662, 0.0], [0.0, 8.9323, 0.0], [0.0, 0.0, 29.5646]], "boundary_at_z_A": 14.78, "symbols": "Al Al Al Al Al Al Al Al Al Al Al Al Al Al Al Al Al Al Al Al Al Al Al Al Al Al Al Al Al Al Al Al Al Al Al Al Al Al Al Al Al Al Al Al Al Al Al Al Al Al Al Al Al Al Al Al Al Al Al Al Al Al Al Al Al Al Al Al Al Al Al Al Al Al Al Al Al Al Al Al Al Al Al Al Al Al Al Al Al Al Al Al Al Al Al Al Al Al Al Al Al Al Al Al Al Al Al Al Al Al Al Al Al Al Al Al Al Al Al Al Al Al Al Al Al Al Al Al Al Al Al Al Al Al Al Al Al Al Al Al Al Al Al Al Al Al Al Al Al Al Al Al Al Al Al Al Al Al Mg", "lowest_form_A": [[2.0, 0.94, 0.0], [2.0, 3.58, 1.27], [0.0, 1.78, 1.97], [0.0, 1.78, 27.6], [2.0, 3.58, 28.3], [4.0, 5.4, 0.0], [4.0, 8.05, 1.27], [2.0, 6.25, 1.97], [2.0, 6.25, 27.6], [4.0, 8.05, 28.3], [7.99, 5.4, 0.0], [7.99, 8.05, 1.27], [5.99, 6.25, 1.97], [5.99, 6.25, 27.6], [7.99, 8.05, 28.3], [5.99, 9.87, 0.0], [5.99, 12.52, 1.27], [4.0, 10.72, 1.97], [4.0, 10.72, 27.6], [5.99, 12.52, 28.3], [9.99, 9.87, 0.0], [9.99, 12.52, 1.27], [7.99, 10.72, 1.97], [7.99, 10.72, 27.6], [9.99, 12.52, 28.3], [2.0, 0.02, 2.92], [2.0, 2.67, 3.86], [-0.0, 0.91, 4.72], [0.0, 3.58, 5.63], [1.99, 1.79, 6.53], [0.0, 0.01, 7.44], [0.0, 2.68, 8.36], [1.98, 0.89, 9.25], [1.99, 3.57, 10.14], [-0.0, 1.79, 11.1], [0.0, 4.48, 11.93], [1.93, 2.65, 12.94], [-0.0, 3.8, 14.79], [1.93, 2.65, 16.63], [0.0, 4.48, 17.64], [-0.0, 1.8, 18.47], [1.99, 3.57, 19.44], [1.98, 0.9, 20.32], [0.0, 2.68, 21.21], [0.0, 0.0, 22.14], [1.99, 1.79, 23.04], [-0.0, 3.58, 23.94], [-0.0, 0.9, 24.84], [2.0, 2.67, 25.71], [2.0, 0.02, 26.65], [4.0, 4.49, 2.92], [3.99, 7.14, 3.86], [1.99, 5.37, 4.72], [1.99, 8.06, 5.62], [3.99, 6.26, 6.52], [1.99, 4.47, 7.43], [1.99, 7.16, 8.32], [3.99, 5.36, 9.22], [3.98, 8.05, 10.12], [1.98, 6.29, 10.98], [1.92, 8.94, 12.03], [4.02, 7.14, 12.78], [2.04, 5.35, 13.51], [2.21, 7.87, 14.79], [2.03, 5.35, 16.06], [4.02, 7.14, 16.8], [1.93, 8.95, 17.55], [1.98, 6.29, 18.59], [3.98, 8.05, 19.45], [3.99, 5.36, 20.35], [1.99, 7.16, 21.25], [1.99, 4.47, 22.14], [3.99, 6.26, 23.05], [1.99, 8.05, 23.95], [1.99, 5.37, 24.85], [3.99, 7.14, 25.71], [4.0, 4.49, 26.65], [7.99, 4.49, 2.92], [7.99, 7.14, 3.86], [5.99, 5.38, 4.72], [5.99, 8.05, 5.62], [7.99, 6.26, 6.53], [6.0, 4.48, 7.42], [5.99, 7.16, 8.32], [8.01, 5.36, 9.24], [8.01, 8.04, 10.14], [6.02, 6.26, 10.96], [6.01, 8.88, 11.89], [8.06, 7.11, 12.96], [5.97, 5.35, 13.52], [5.97, 8.0, 14.79], [5.96, 5.35, 16.06], [8.05, 7.12, 16.63], [6.01, 8.89, 17.68], [6.01, 6.26, 18.61], [8.01, 8.04, 19.44], [8.01, 5.36, 20.33], [5.99, 7.16, 21.25], [6.0, 4.48, 22.14], [7.99, 6.26, 23.04], [5.99, 8.05, 23.95], [5.99, 5.37, 24.84], [7.99, 7.13, 25.71], [7.99, 4.49, 26.65], [5.99, 8.95, 2.92], [5.99, 11.61, 3.86], [3.99, 9.84, 4.72], [3.99, 12.52, 5.62], [6.0, 10.73, 6.52], [3.99, 8.94, 7.43], [4.0, 11.63, 8.32], [6.0, 9.83, 9.22], [6.02, 12.52, 10.12], [3.98, 10.73, 10.96], [3.98, 13.35, 11.89], [5.97, 11.61, 12.78], [4.02, 9.82, 13.52], [4.02, 12.46, 14.79], [4.02, 9.81, 16.05], [5.97, 11.61, 16.79], [3.98, 13.35, 17.68], [3.98, 10.73, 18.61], [6.01, 12.52, 19.45], [6.0, 9.83, 20.35], [4.0, 11.62, 21.25], [3.99, 8.94, 22.15], [5.99, 10.72, 23.05], [3.99, 12.52, 23.95], [3.99, 9.84, 24.85], [5.99, 11.6, 25.71], [5.99, 8.95, 26.65], [9.99, 8.95, 2.92], [9.98, 11.61, 3.86], [7.99, 9.84, 4.72], [7.99, 12.52, 5.62], [9.99, 10.73, 6.52], [7.99, 8.94, 7.43], [8.0, 11.63, 8.32], [9.99, 9.83, 9.22], [9.99, 12.52, 10.17], [8.01, 10.76, 10.98], [8.06, 13.41, 12.03], [9.99, 11.68, 13.02], [7.96, 9.82, 13.51], [7.78, 12.34, 14.79], [7.95, 9.82, 16.06], [9.99, 11.68, 16.56], [8.06, 13.42, 17.54], [8.01, 10.76, 18.6], [9.99, 12.52, 19.4], [9.99, 9.83, 20.35], [8.0, 11.63, 21.25], [7.99, 8.94, 22.14], [9.98, 10.72, 23.05], [7.99, 12.52, 23.95], [7.99, 9.84, 24.85], [9.99, 11.6, 25.71], [9.99, 8.95, 26.65], [0.0, 0.89, 14.8]], "top_of_the_easiest_route_A": [[2.0, 0.94, 0.0], [2.0, 3.58, 1.27], [0.0, 1.78, 1.97], [0.0, 1.78, 27.6], [2.0, 3.58, 28.3], [4.0, 5.4, 0.0], [4.0, 8.05, 1.27], [2.0, 6.25, 1.97], [2.0, 6.25, 27.6], [4.0, 8.05, 28.3], [7.99, 5.4, 0.0], [7.99, 8.05, 1.27], [5.99, 6.25, 1.97], [5.99, 6.25, 27.6], [7.99, 8.05, 28.3], [5.99, 9.87, 0.0], [5.99, 12.52, 1.27], [4.0, 10.72, 1.97], [4.0, 10.72, 27.6], [5.99, 12.52, 28.3], [9.99, 9.87, 0.0], [9.99, 12.52, 1.27], [7.99, 10.72, 1.97], [7.99, 10.72, 27.6], [9.99, 12.52, 28.3], [2.0, 0.02, 2.91], [2.0, 2.67, 3.85], [0.0, 0.9, 4.7], [0.01, 3.58, 5.6], [2.0, 1.79, 6.5], [0.01, -0.0, 7.41], [0.01, 2.69, 8.28], [2.01, 0.89, 9.17], [2.01, 3.56, 10.16], [-0.01, 1.79, 10.87], [-0.04, 4.46, 11.91], [-0.23, 3.71, 14.93], [-0.11, 0.88, 16.04], [1.97, 2.71, 16.63], [0.03, 4.49, 17.65], [0.0, 1.82, 18.6], [1.99, 3.58, 19.45], [1.98, 0.9, 20.36], [-0.0, 2.7, 21.27], [-0.0, 0.01, 22.16], [1.99, 1.79, 23.06], [-0.01, 3.59, 23.96], [-0.01, 0.9, 24.86], [1.99, 2.67, 25.72], [2.0, 0.02, 26.66], [4.0, 4.49, 2.9], [4.0, 7.14, 3.85], [2.0, 5.37, 4.7], [2.0, 8.05, 5.62], [3.99, 6.25, 6.51], [2.01, 4.46, 7.42], [2.01, 7.13, 8.34], [4.0, 5.36, 9.21], [4.03, 8.01, 10.09], [2.01, 6.17, 11.13], [2.05, 8.83, 11.78], [3.97, 7.15, 12.95], [2.05, 4.0, 13.46], [2.02, 8.1, 14.82], [2.0, 5.42, 15.77], [3.98, 7.16, 16.71], [1.98, 8.95, 17.64], [1.98, 6.28, 18.54], [3.97, 8.05, 19.46], [3.97, 5.37, 20.36], [1.99, 7.16, 21.25], [1.99, 4.48, 22.16], [3.98, 6.26, 23.06], [1.99, 8.05, 23.96], [1.99, 5.37, 24.86], [3.99, 7.14, 25.72], [3.99, 4.49, 26.66], [7.99, 4.49, 2.91], [7.99, 7.14, 3.85], [5.99, 5.37, 4.71], [6.0, 8.05, 5.6], [8.0, 6.25, 6.51], [6.0, 4.47, 7.41], [6.01, 7.15, 8.3], [8.01, 5.35, 9.2], [7.98, 8.07, 10.11], [6.03, 6.28, 10.96], [5.91, 8.91, 11.97], [8.01, 7.16, 12.83], [6.05, 5.38, 13.53], [6.01, 8.02, 14.8], [6.02, 5.39, 16.08], [7.95, 7.18, 16.83], [5.97, 8.93, 17.72], [5.96, 6.28, 18.64], [8.0, 8.05, 19.49], [7.99, 5.37, 20.38], [5.98, 7.17, 21.28], [5.98, 4.48, 22.17], [7.98, 6.26, 23.07], [5.98, 8.06, 23.97], [5.99, 5.37, 24.86], [7.99, 7.14, 25.72], [7.99, 4.49, 26.66], [6.0, 8.95, 2.91], [5.99, 11.6, 3.85], [4.0, 9.83, 4.7], [4.0, 12.52, 5.6], [6.0, 10.72, 6.51], [4.0, 8.93, 7.4], [4.01, 11.63, 8.29], [6.0, 9.83, 9.22], [6.04, 12.53, 10.11], [4.01, 10.75, 10.91], [4.09, 13.42, 11.87], [5.99, 11.62, 12.81], [3.72, 10.07, 13.47], [4.24, 12.49, 14.89], [4.03, 9.84, 16.02], [6.0, 11.64, 16.84], [3.94, 13.42, 17.64], [3.96, 10.76, 18.6], [5.96, 12.52, 19.5], [5.98, 9.83, 20.38], [3.98, 11.63, 21.27], [3.98, 8.94, 22.16], [5.98, 10.73, 23.07], [3.99, 12.52, 23.96], [3.98, 9.84, 24.86], [5.99, 11.61, 25.72], [5.99, 8.95, 26.66], [9.99, 8.95, 2.91], [9.99, 11.6, 3.85], [7.99, 9.84, 4.7], [8.0, 12.51, 5.6], [10.0, 10.72, 6.51], [8.0, 8.94, 7.4], [8.01, 11.62, 8.3], [10.01, 9.82, 9.21], [10.01, 12.47, 10.11], [8.0, 10.75, 10.96], [8.11, 13.39, 11.98], [10.06, 11.64, 12.96], [7.95, 9.86, 13.52], [7.96, 12.47, 14.8], [7.92, 9.87, 16.08], [9.99, 11.62, 16.7], [7.97, 13.39, 17.73], [8.0, 10.74, 18.65], [9.99, 12.52, 19.47], [9.99, 9.84, 20.37], [7.98, 11.63, 21.28], [7.98, 8.95, 22.17], [9.98, 10.73, 23.06], [7.98, 12.52, 23.97], [7.98, 9.84, 24.86], [9.99, 11.6, 25.72], [9.98, 8.95, 26.66], [0.61, 1.42, 13.52]]}, "run_times": ["search for forms and paths on the learned potential PET-MAD, 21 runs (107 to 161 atoms): 2 to 4,137 s each on 8 vCPUs (AMD EPYC, Intel Xeon).", "search for forms and paths on the learned potential PET-MAD, 3 runs (159 to 161 atoms): 34 to 8,189 s each on 16 vCPUs (AMD EPYC, Intel Xeon).", "r²SCAN relaxations of forms, paths and saddles in the DFT code, 36 runs (107 to 161 atoms): 61 to 1,028 s each on 8 vCPUs (AMD EPYC, Intel Xeon).", "r²SCAN single point, with a search for lower electronic states, in the DFT code, 24 runs (107 to 161 atoms): 13 to 32 s each on one H100.", "PBEsol stresses of the perfect crystal, for its lattice, in the DFT code (1 atoms): 4 s on 16 vCPUs (AMD EPYC).", "PBEsol single point, with a search for lower electronic states, in the DFT code, 14 runs (107 to 161 atoms): 11 to 29 s each on one H100.", "RPBE stresses of the perfect crystal, for its lattice, in the DFT code (1 atoms): 4 s on 16 vCPUs (AMD EPYC).", "RPBE single point, with a search for lower electronic states, in the DFT code, 14 runs (107 to 161 atoms): 11 to 22 s each on one H100.", "r²SCAN relaxations of forms, paths and saddles in the DFT code, 3 runs (159 atoms): 8 to 13 s each on one H100.", "force constants on the learned potential PET-MAD, from which DFT's optimiser starts, 2 runs (159 atoms): 69 to 75 s each on 8 vCPUs (AMD EPYC).", "r²SCAN single point, with a search for lower electronic states, in the DFT code (160 atoms): 15 s on one H200.", "PBEsol single point, with a search for lower electronic states, in the DFT code (160 atoms): 111 s on 16 vCPUs (AMD EPYC).", "RPBE single point, with a search for lower electronic states, in the DFT code (160 atoms): 113 s on 16 vCPUs (AMD EPYC).", "r²SCAN single point, with a search for lower electronic states, in the DFT code (108 atoms): 56 s on 16 vCPUs (Intel Xeon).", "r²SCAN single point, with a search for lower electronic states, in the DFT code (108 atoms): 95 s on 8 vCPUs (AMD EPYC).", "PBEsol single point, with a search for lower electronic states, in the DFT code (108 atoms): 39 s on 8 vCPUs (AMD EPYC).", "RPBE single point, with a search for lower electronic states, in the DFT code (108 atoms): 50 s on 8 vCPUs (AMD EPYC)."]}